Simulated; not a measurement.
{"series": "C at the Σ3 (111)[1-10] symmetric tilt boundary of bcc metals", "what_changes": "the host", "about": "These values are gathered from the members' own records, and the series may have further members that aren't given here. A pair of members is compared in the methods that have both. The methods disagree on it if two put it in opposite orders, each by more than any stated margin, and it's otherwise too close to tell if one is within that margin. Signs are counted likewise. A percentage is null where the mean size is within the margin. Agreement between methods doesn't show that they're right.", "quantities": [{"quantity": "segregation energy, in eV: the guest's lowest form at the boundary less its lowest in the bulk, so negative where it's bound", "methods_and_checks": ["r²SCAN relaxations, from a learned potential's search, with the other methods as single points on those structures, scaled to their own lattices. They're at 0 K, with one guest in a small periodic cell. In our tests on 14 cases in metals, twice the area moved the lowest segregation energy by 0.04 eV on average (6% of the mean size, and at most 0.20 eV), and the change in the work of separation by 0.05 eV on average (5% of the mean size, and at most 0.39 eV). Harder searches on other potentials found a form over 0.05 eV lower, in the bulk or at the boundary, in none of 40 random cases, and on the faces in 1 of 40. This sort missed its lab check, of segregation energies in metals. Differences between guests' enthalpies in one metal were off by 0.43 eV, or 139% of their measured size. The median of three of our higher-energy boundaries stood for a polycrystal. Ours is the lowest site's energy at 0 K, while a measurement is made hot, and averages over many sites."], "members": [{"member": "Nb", "r²SCAN": -0.54, "PBEsol": -0.57, "RPBE": -0.5}, {"member": "Mo", "r²SCAN": -2.44, "PBEsol": -2.4, "RPBE": -2.22}, {"member": "Ta", "r²SCAN": -0.82, "PBEsol": -0.84, "RPBE": -0.77}, {"member": "W", "r²SCAN": -3.19, "PBEsol": -3.11, "RPBE": -2.89}], "agreement": {"margin": 0.05, "all methods": {"on_each_member's_sign": {"agree": 4, "disagree": 0}, "on_each_pair's_order": {"agree": 6, "disagree": 0}}, "PBEsol against r²SCAN": {"on_each_member's_sign": {"agree": 4, "disagree": 0}, "on_each_pair's_order": {"agree": 6, "disagree": 0}, "mean_difference": 0.0175, "mean_absolute_difference_as_percent_of_the_mean_size": 2.4, "mean_absolute_difference_in_changes_between_members_as_percent_of_their_mean_size": 4.1}, "RPBE against r²SCAN": {"on_each_member's_sign": {"agree": 4, "disagree": 0}, "on_each_pair's_order": {"agree": 6, "disagree": 0}, "mean_difference": 0.152, "mean_absolute_difference_as_percent_of_the_mean_size": 8.7, "mean_absolute_difference_in_changes_between_members_as_percent_of_their_mean_size": 9.9}}}, {"quantity": "change in the ideal work of separation, in eV for each guest, when the boundary is parted into two free faces, with the guest in its lowest form on or just under either face", "methods_and_checks": ["r²SCAN relaxations, from a learned potential's search, with the other methods as single points on those structures, scaled to their own lattices. They're at 0 K, with one guest in a small periodic cell. In our tests on 14 cases in metals, twice the area moved the lowest segregation energy by 0.04 eV on average (6% of the mean size, and at most 0.20 eV), and the change in the work of separation by 0.05 eV on average (5% of the mean size, and at most 0.39 eV). Harder searches on other potentials found a form over 0.05 eV lower, in the bulk or at the boundary, in none of 40 random cases, and on the faces in 1 of 40. This sort passed its lab check, of the sign of a guest's effect on cohesion in metals. Most of those measurements are loose, and the size of the change is unchecked."], "members": [{"member": "Nb", "note": "In r²SCAN, on the faces, the cell without the guest is magnetic, which may be an artefact.", "r²SCAN": 0.55, "PBEsol": 0.6, "RPBE": 0.57}, {"member": "Mo", "r²SCAN": 0.94, "PBEsol": 1.01, "RPBE": 0.82}, {"member": "Ta", "note": "In r²SCAN, on the faces, the cell without the guest is magnetic, which may be an artefact.", "r²SCAN": 0.73, "PBEsol": 0.75, "RPBE": 0.71}, {"member": "W", "r²SCAN": 1.1, "PBEsol": 1.2, "RPBE": 0.97}], "agreement": {"margin": 0.05, "all methods": {"on_each_member's_sign": {"agree": 4, "disagree": 0}, "on_each_pair's_order": {"agree": 6, "disagree": 0}}, "PBEsol against r²SCAN": {"on_each_member's_sign": {"agree": 4, "disagree": 0}, "on_each_pair's_order": {"agree": 6, "disagree": 0}, "mean_difference": 0.06, "mean_absolute_difference_as_percent_of_the_mean_size": 7.2, "mean_absolute_difference_in_changes_between_members_as_percent_of_their_mean_size": 14.0}, "RPBE against r²SCAN": {"on_each_member's_sign": {"agree": 4, "disagree": 0}, "on_each_pair's_order": {"agree": 6, "disagree": 0}, "mean_difference": -0.0625, "mean_absolute_difference_as_percent_of_the_mean_size": 8.7, "mean_absolute_difference_in_changes_between_members_as_percent_of_their_mean_size": 29.6}}}]}